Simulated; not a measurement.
{"formula": "RuSb2O6", "space_group": "P4_2/mnm", "property": "magnetic ground state among collinear orders", "method": {"name": "r²SCAN", "program": "dft", "known_error": "On oxides and halides that come out as metals without a U in our tests, it told rightly whether a magnet has a net moment or is an antiferromagnet in 25 of 44, and gave moments to 32 of 38 that have no magnetic order. Its competing phases and elements may have used any of our builds. Put on one zero, their energies agreed within 0.13 meV per atom in nine of ten, but about one magnetic run in fifty ended in another state."}, "notes": ["The moments are spins alone, and a site's is that within a sphere whose radius is about 0.4 of its atom's shortest bond.", "The values with spin–orbit coupling rest on a further run, with no atom moved and the spins started along c. All the others leave it out.", "Without a U, r²SCAN can turn an insulating oxide or halide with moments into a metal.", "r²SCAN can give a metal moments that are too large, or that the real one lacks, and can choose the wrong order."], "caution": "Some of these results are doubtful; see the notes after them.", "values": {"magnetic_order": "ferromagnetic", "kind_of_order_is_decided_in_this_method": false, "net_moment_μB_per_formula_unit": 0.2, "magnetisation_T": 0.022, "site_moments_μB": {"Ru": 0.14}, "spin_polarisation_at_fermi_level_percent": -86, "with_spin_orbit": {"sizes_of_spin_moments_μB": {"Ru": 0.16}, "net_spin_moment_μB_per_formula_unit": 0.23}, "without_it_on_the_same_k_points": {"sizes_of_spin_moments_μB": {"Ru": 0.17}, "net_spin_moment_μB_per_formula_unit": 0.24}, "list_of_orders": [{"order": "parallel spins", "energy_meV_per_magnetic_atom": 0}, {"order": "no moments", "energy_meV_per_magnetic_atom": 5.6}]}, "structure": {"cell": {"a": 4.7, "c": 9.493}, "sites": [["Ru", "2a", 0, 0, 0], ["Sb", "4e", 0, 0, 0.3335], ["O", "4f", 0.3099, 0.3099, 0], ["O", "8j", 0.3045, 0.3045, 0.3291]], "relaxed_in": "r²SCAN", "starting_structure": "a guess, made by putting other elements into another crystal's structure, and relaxing or resizing it with learned potentials"}, "ground_state": {"method": "r²SCAN", "program": "dft", "energy_above_hull_meV_per_atom": 92}, "notes_on_the_results": {"notes": ["By their coarse meshes of k-points, the list's energies can be several meV off.", "The polarisation is averaged over about 0.1 eV, and is negative since it favours the minority spin.", "The magnetic order is undecided, since a rougher run with opposed spins, which are slight within the atomic spheres, ended near or below parallel spins and wasn't followed up. The values are for the lowest of the other states.", "No state is clearly lower than this one, of those found from six collinear starts. The list's distances and energies, per Ru, are from rougher runs with fewer k-points, on the structure relaxed from parallel spins. With the two compared states relaxed and with the full k-points, the best other state lies 7.4 meV per Ru higher. One rougher run, whose opposed spins are slight within the atomic spheres, ended 0.3 meV per Ru above parallel spins, and isn't counted among the other states. So parallel spins may lead by less or not at all."]}}